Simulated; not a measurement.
{"material": "Fm-3m ThN(100) on R-3 ZnTiO₃(0001)", "family": "metals on semiconductors and insulators", "design": {"substrate": "ZnTiO3", "film": "ThN", "fit": 1}, "method": "One abrupt interface between two stoichiometric slabs in vacuum, at 0 K, with the film strained to the substrate. Indices are on the axes of each space group's standard setting. Each crystal was relaxed beforehand in r²SCAN+rVV10 in VASP. The learned potential PET-MAD ranked its faces and endings, and with D3 chose the arrangement, and but for magnetic metals and some other magnets set the film's thinning and inner displacements and each slab's far face, which DFT holds as they are. r²SCAN+rVV10 in our DFT code (PAW, 480 eV, dipole correction) relaxed up to 6 Å on each side of the interface, and the same atoms of each slab alone, for up to three pairs of endings. The values are those of the pair with the highest work of separation less the cost of its two cuts, which is the potential's less what the bare slabs gain in DFT. Band edges are those of the unstrained bulk crystals in HSE06, plus any spin–orbit shift from r²SCAN in VASP, lined up by the atoms' potentials in each slab's middle, and followed to the interface along any field there.", "check_against_measurements": {"summary": "The barriers were compared with published measurements on 249 pairs, whatever face was measured and with a pair's two barriers related by its measured gap, and were 0.45 eV off for electrons and 0.53 for holes (root mean square), with the largest misses on wide gaps. Their differences between two substrates under one metal beat predicting none, though for electrons only narrowly without the gaps of over 5 eV, but those between two metals on one substrate didn't: they were 0.44 eV off against 0.38, though 70% of those measured at 0.2 eV or more had the right sign. The works were compared with those of 62 pairs, mostly from liquid drops on ceramics or glass and then raised by 28% (the median by which the solid metals' calculated surface energies exceed their liquids' measured surface tensions), and were 0.76 J/m² too high on average, most of all on nitrides, SiC and diamond, and their differences were worse than predicting none (1.04 against 0.54 J/m²). The dipole is unchecked. Where two metals' barriers were calculated to differ by 0.65 eV or more, the measured difference was typically a third of that, so a ranking of metals is the calculation's, and may not hold in real contacts. The 25 electron barriers that were calculated at 0.6 eV or less, with 1.5 eV or more for holes, were 0.5 eV too low on average. About a fifth of the library was added after this comparison: most of its magnets, ordered alloys and semimetals, every crystal of over 24 atoms, and those with Pr, Nd or a noble gas. Eleven electron barriers with those metals, seven of them Cr's, were then 0.77 eV off, or 0.43 without Cr on BN, which was 2.2 eV too low. Three more were stopped unfinished.", "properties": {"electron barrier": {"bar": "missed, with an error in a change of substrate of 0.63 eV, against a bar of 0.40 and 1.31 for predicting no change", "least_change_taken_as_resolved": "0.65 eV"}, "hole barrier": {"bar": "missed, with an error in a change of substrate of 0.80 eV, against a bar of 0.40 and 1.71 for predicting no change", "least_change_taken_as_resolved": "0.8 eV"}}, "failed": {"a barrier's change between two metals on one substrate": "an error of 0.44 eV, against a bar of 0.40 and 0.38 for predicting no change", "work of separation": "an error in a change of 1.04 J/m², against a bar of 0.45 and 0.54 for predicting no change"}}, "known_limit": "Against measurements of liquid metals on crystals with a gap, this method's works of separation did worse than predicting no change. They are those of ideal, clean faces, and can be many times the measured ones, above all on diamond, SiC and nitrides. Our DFT code often warns that a k-mesh, which is shifted off Γ, lacks the crystal's symmetry. For 107 bulk crystals with that warning, the HSE06 gaps were within 0.1 eV of VASP's. Its effect on the slabs is untested.", "warnings": ["Nothing tests how far the two crystals would react in time, or whether this interface could be grown. Other faces, endings or oxygen contents can give very different values."], "caution": "Some of these results are doubtful; see the notes after them.", "substrate": {"formula": "ZnTiO3", "space_group": "R-3", "lattice_lengths_A": [5.069, 5.069, 13.822], "face": "(0001)", "cells_in_the_ending": 1, "outer_planes_before_relaxing": "Zn, O₃ at 0.8 Å, Ti at 1.6 Å, Ti at 2.2 Å", "on_the_relaxed_bare_face": "each element's outermost atom lies at a depth of 0.0 Å for Zn, 0.2 Å for O and 1.1 Å for Ti", "hse06_gap_eV": 4.76, "r2scan_rvv10_gap_without_spin_orbit_coupling_eV": 3.45, "spin_orbit_coupling_included": true, "bare_ionisation_energy_eV": 7.42, "bare_electron_affinity_eV": 2.66}, "film": {"formula": "ThN", "space_group": "Fm-3m", "lattice_lengths_A": [5.16, 5.16, 5.16], "face": "(100)", "cells_in_the_ending": 1, "outer_planes_before_relaxing": "ThN, ThN at 2.6 Å", "on_the_relaxed_bare_face": "each element's outermost atom lies at a depth of 0.0 Å for N and 0.0 Å for Th", "note": "The lattice lengths are the unstrained crystal's, and the bare levels the strained film's.", "bare_work_function_eV": 2.4}, "fit": "5 cells of ThN(100) on 3 of ZnTiO₃(0001), with [001] along [1-210], in 66.8 Å² and 170 atoms; the film is strained by +2.1% and −1.8% in the plane and +0.2% along its normal", "values": {"electron_barrier_eV": 0.54, "hole_barrier_eV": 4.22, "work_of_separation_J_per_m2": 2.01, "shortest_distance_across_A": 2.06, "interface_dipole_eV": -0.8}, "standard_errors": {"electron_barrier_eV": 0.2, "hole_barrier_eV": 0.2, "interface_dipole_eV": 0.2}, "definitions": {"electron_barrier_eV": "The substrate's conduction edge less the Fermi level.", "hole_barrier_eV": "The Fermi level less the substrate's valence edge.", "work_of_separation_J_per_m2": "The energy to part the interface into two relaxed slabs, with the film still strained.", "shortest_distance_across_A": "The shortest distance between an atom of the substrate and one of the film.", "interface_dipole_eV": "How far joining raises the film's levels against the substrate's, from where a common vacuum level puts them.", "standard_errors": "Rough allowances for tied endings, a field in a slab, charge in r²SCAN's bands or a semimetal's gap on the k-mesh. They aren't statistical, and leave out the method's own error."}, "search": ["the learned potential PET-MAD, with D3's dispersion, relaxed 32 placings, and has a work of separation of 2.26 J/m² for this one", "ZnTiO₃ ends, before relaxing and in one cell of its face, in Zn, O₃ at 0.8 Å, Ti at 1.6 Å, Ti at 2.2 Å", "ThN ends, before relaxing and in one cell of its face, in ThN, ThN at 2.6 Å"], "other_endings": [], "bonding": "shortest distance across 2.06 Å (N–Zn, the film's atom first); contacts within 1.17 times their covalent radii and 0.7 Å of both atoms' shortest: N–Zn 1.5 per nm² at 2.06 Å, Th–O 21.0 per nm² at 2.37–2.98 Å, Th–Zn 3.0 per nm² at 3.14–3.18 Å", "structure": {"cell_A": [[5.069, 0.0, 0.0], [-2.535, 13.171, 0.0], [0.0, 0.0, 43.2]], "symbols": "Zn O O O Ti Ti O O O Zn Zn O O O Ti Ti O O O Zn Zn O O O Ti Ti O O O Zn Zn O O O Ti Ti O O O Zn Zn O O O Ti Ti O O O Zn Zn O O O Ti Ti O O O Zn Zn O O O Ti Ti O O O Zn Zn O O O Ti Ti O O O Zn Zn O O O Ti Ti O O O Zn Zn O O O Ti Ti O O O Zn Zn O O O Ti Ti O O O Zn Zn O O O Ti Ti O O O Zn Th N Th N Th N Th N Th N Th N Th N Th N Th N Th N Th N Th N Th N Th N Th N Th N Th N Th N Th N Th N Th N Th N Th N Th N Th N", "substrate_atoms": 120, "positions_from_the_learned_potential_A": [[2.53, 13.17, 7.21], [3.21, 0.05, 7.44], [3.42, 2.76, 7.44], [0.97, 1.58, 7.44], [-0.0, 2.92, 8.26], [2.53, 1.46, 8.75], [-0.72, 4.33, 9.62], [4.21, 1.6, 9.62], [1.57, 2.84, 9.62], [2.53, 13.17, 10.48], [-0.0, 2.93, 11.2], [3.23, 3.0, 12.04], [0.85, 1.3, 12.04], [3.52, 0.09, 12.04], [2.53, 1.46, 12.86], [5.07, 0.0, 13.42], [1.83, 2.85, 14.23], [1.68, 0.16, 14.23], [4.09, 1.38, 14.23], [-0.0, 2.93, 15.07], [2.53, 1.46, 15.82], [0.7, 1.54, 16.65], [0.85, 4.23, 16.65], [3.52, 3.01, 16.65], [-0.0, 0.0, 17.46], [-0.0, 2.93, 18.02], [4.37, 1.39, 18.84], [1.68, 3.09, 18.84], [4.09, 4.3, 18.84], [2.54, 1.44, 19.67], [5.06, 0.03, 20.23], [3.33, 0.12, 21.4], [3.38, 2.87, 21.5], [0.91, 1.49, 21.5], [0.0, 2.97, 22.43], [2.58, 1.42, 22.65], [-0.74, 4.42, 23.7], [4.24, 1.6, 23.72], [1.7, 2.81, 23.71], [-2.51, 13.15, 22.77], [2.53, 4.39, 7.21], [0.68, 4.44, 7.44], [0.88, 7.15, 7.44], [3.5, 5.97, 7.44], [2.53, 7.31, 8.26], [-0.0, 5.85, 8.75], [1.82, 8.72, 9.62], [1.67, 5.99, 9.62], [-0.96, 7.23, 9.62], [2.53, 4.39, 10.48], [2.53, 7.32, 11.2], [0.7, 7.39, 12.04], [3.39, 5.69, 12.04], [0.98, 4.48, 12.04], [-0.0, 5.85, 12.86], [2.53, 4.39, 13.42], [-0.7, 7.24, 14.23], [-0.85, 4.55, 14.23], [1.55, 5.77, 14.23], [2.53, 7.32, 15.07], [-0.0, 5.85, 15.82], [3.23, 5.93, 16.65], [3.39, 8.62, 16.65], [0.98, 7.4, 16.65], [2.53, 4.39, 17.46], [2.53, 7.32, 18.02], [1.83, 5.78, 18.84], [-0.85, 7.48, 18.84], [1.55, 8.69, 18.84], [0.01, 5.88, 19.53], [2.51, 4.33, 20.26], [0.83, 4.39, 21.48], [0.82, 7.18, 21.27], [3.37, 5.77, 21.36], [2.63, 7.34, 22.3], [-0.07, 6.01, 22.41], [2.02, 8.81, 23.58], [1.55, 6.1, 23.58], [-0.96, 7.19, 23.71], [2.49, 4.49, 22.88], [-0.0, 8.78, 7.21], [3.21, 8.83, 7.44], [-1.65, 11.54, 7.44], [0.97, 10.36, 7.44], [-0.0, 11.7, 8.26], [2.53, 10.24, 8.75], [-0.72, 13.11, 9.62], [-0.86, 10.38, 9.62], [1.57, 11.62, 9.62], [-0.0, 8.78, 10.48], [-0.0, 11.71, 11.2], [-1.83, 11.78, 12.04], [0.85, 10.08, 12.04], [-1.55, 8.87, 12.04], [2.53, 10.24, 12.86], [-0.0, 8.78, 13.42], [1.83, 11.63, 14.23], [1.68, 8.94, 14.23], [-0.98, 10.16, 14.23], [-0.0, 11.71, 15.07], [2.53, 10.24, 15.82], [0.7, 10.32, 16.65], [0.85, 13.01, 16.65], [-1.55, 11.8, 16.65], [-0.0, 8.78, 17.46], [-0.0, 11.71, 18.02], [-0.7, 10.17, 18.84], [1.68, 11.87, 18.84], [-0.98, 13.08, 18.84], [2.53, 10.24, 19.59], [0.04, 8.79, 20.37], [3.34, 8.84, 21.33], [-1.7, 11.75, 21.33], [1.02, 10.3, 21.26], [0.05, 11.54, 22.22], [2.73, 10.28, 22.49], [-0.71, 13.09, 23.69], [-0.74, 10.35, 23.68], [1.62, 11.59, 23.52], [0.22, 8.71, 24.04], [0.38, 0.7, 35.99], [2.92, 0.71, 35.92], [2.92, 0.7, 33.47], [0.38, 0.7, 33.62], [0.38, 0.7, 30.97], [2.92, 0.7, 30.97], [2.93, 0.72, 28.5], [0.4, 0.75, 28.36], [0.43, 0.88, 25.76], [2.94, 0.77, 26.16], [0.38, 5.97, 35.99], [2.92, 5.98, 35.92], [2.92, 5.97, 33.47], [0.38, 5.97, 33.62], [0.38, 5.97, 30.97], [2.92, 5.97, 30.97], [2.9, 5.91, 28.48], [0.37, 5.96, 28.34], [0.34, 5.73, 25.68], [2.89, 5.87, 26.14], [2.92, 3.33, 35.99], [0.38, 3.34, 35.92], [0.38, 3.34, 33.47], [2.92, 3.34, 33.62], [2.92, 3.34, 30.97], [0.38, 3.34, 30.97], [0.4, 3.34, 28.51], [2.93, 3.32, 28.32], [2.98, 3.28, 25.78], [0.39, 3.35, 26.2], [0.38, 11.24, 35.99], [-2.15, 11.24, 35.92], [-2.15, 11.24, 33.47], [0.38, 11.24, 33.62], [0.38, 11.24, 30.97], [-2.15, 11.24, 30.97], [2.9, 11.26, 28.35], [0.36, 11.25, 28.24], [0.31, 11.61, 25.57], [-2.12, 11.7, 26.12], [2.92, 8.6, 35.99], [0.38, 8.61, 35.92], [0.38, 8.6, 33.47], [2.92, 8.61, 33.62], [2.92, 8.61, 30.97], [0.38, 8.61, 30.97], [0.36, 8.58, 28.39], [2.9, 8.59, 28.22], [2.88, 8.21, 25.73], [0.37, 8.33, 26.03]], "relaxed_positions_A": [[2.53, 13.17, 7.21], [3.21, 0.05, 7.44], [3.42, 2.76, 7.44], [0.97, 1.58, 7.44], [-0.0, 2.92, 8.26], [2.53, 1.46, 8.75], [-0.72, 4.33, 9.62], [4.21, 1.6, 9.62], [1.57, 2.84, 9.62], [2.53, 13.17, 10.48], [-0.0, 2.93, 11.2], [3.23, 3.0, 12.04], [0.85, 1.3, 12.04], [3.52, 0.09, 12.04], [2.53, 1.46, 12.86], [5.07, 0.0, 13.42], [1.83, 2.85, 14.23], [1.68, 0.16, 14.23], [4.09, 1.38, 14.23], [0.0, 2.93, 15.07], [2.53, 1.46, 15.82], [0.7, 1.54, 16.65], [0.85, 4.23, 16.65], [3.52, 3.01, 16.65], [0.0, 0.0, 17.46], [0.0, 2.93, 18.02], [4.37, 1.39, 18.84], [1.68, 3.09, 18.84], [4.09, 4.3, 18.84], [2.54, 1.44, 19.74], [5.04, 0.04, 20.24], [3.31, 0.1, 21.42], [3.37, 2.82, 21.41], [0.89, 1.48, 21.51], [-0.04, 2.94, 22.42], [2.59, 1.41, 22.68], [-0.74, 4.39, 23.66], [4.25, 1.59, 23.78], [1.72, 2.83, 23.67], [-2.54, 13.15, 22.79], [2.53, 4.39, 7.21], [0.68, 4.44, 7.44], [0.88, 7.15, 7.44], [3.5, 5.97, 7.44], [2.53, 7.31, 8.26], [-0.0, 5.85, 8.75], [1.82, 8.72, 9.62], [1.67, 5.99, 9.62], [-0.96, 7.23, 9.62], [2.53, 4.39, 10.48], [2.53, 7.32, 11.2], [0.7, 7.39, 12.04], [3.39, 5.69, 12.04], [0.98, 4.48, 12.04], [0.0, 5.85, 12.86], [2.53, 4.39, 13.42], [-0.7, 7.24, 14.23], [-0.85, 4.55, 14.23], [1.55, 5.77, 14.23], [2.53, 7.32, 15.07], [0.0, 5.85, 15.82], [3.23, 5.93, 16.65], [3.39, 8.62, 16.65], [0.98, 7.4, 16.65], [2.53, 4.39, 17.46], [2.53, 7.32, 18.02], [1.83, 5.78, 18.84], [-0.85, 7.48, 18.84], [1.55, 8.69, 18.84], [0.01, 5.86, 19.6], [2.49, 4.31, 20.28], [0.79, 4.4, 21.46], [0.84, 7.18, 21.28], [3.35, 5.75, 21.35], [2.68, 7.34, 22.32], [-0.07, 6.02, 22.41], [2.05, 8.79, 23.58], [1.56, 6.1, 23.6], [-0.95, 7.17, 23.79], [2.47, 4.52, 22.91], [-0.0, 8.78, 7.21], [3.21, 8.83, 7.44], [-1.65, 11.54, 7.44], [0.97, 10.36, 7.44], [-0.0, 11.7, 8.26], [2.53, 10.24, 8.75], [-0.72, 13.11, 9.62], [-0.86, 10.38, 9.62], [1.57, 11.62, 9.62], [-0.0, 8.78, 10.48], [-0.0, 11.71, 11.2], [-1.83, 11.78, 12.04], [0.85, 10.08, 12.04], [-1.55, 8.87, 12.04], [2.53, 10.24, 12.86], [0.0, 8.78, 13.42], [1.83, 11.63, 14.23], [1.68, 8.94, 14.23], [-0.98, 10.16, 14.23], [0.0, 11.71, 15.07], [2.53, 10.24, 15.82], [0.7, 10.32, 16.65], [0.85, 13.01, 16.65], [-1.55, 11.8, 16.65], [0.0, 8.78, 17.46], [0.0, 11.71, 18.02], [-0.7, 10.17, 18.84], [1.68, 11.87, 18.84], [-0.98, 13.08, 18.84], [2.53, 10.24, 19.66], [0.05, 8.79, 20.4], [3.32, 8.86, 21.33], [-1.73, 11.74, 21.3], [1.0, 10.31, 21.29], [-0.01, 11.52, 22.27], [2.74, 10.31, 22.52], [-0.75, 13.07, 23.69], [-0.76, 10.3, 23.75], [1.61, 11.59, 23.56], [0.25, 8.66, 24.01], [0.42, 0.68, 36.09], [2.96, 0.69, 36.02], [2.96, 0.68, 33.57], [0.42, 0.69, 33.72], [0.42, 0.69, 31.07], [2.96, 0.69, 31.07], [2.97, 0.69, 28.56], [0.44, 0.69, 28.3], [0.46, 0.75, 25.8], [2.98, 0.68, 26.23], [0.42, 5.95, 36.09], [2.96, 5.96, 36.02], [2.96, 5.95, 33.57], [0.42, 5.95, 33.72], [0.42, 5.96, 31.07], [2.96, 5.96, 31.07], [2.95, 5.94, 28.49], [0.41, 5.94, 28.3], [0.36, 5.77, 25.7], [2.95, 5.69, 26.19], [2.96, 3.32, 36.09], [0.42, 3.32, 36.02], [0.42, 3.32, 33.57], [2.96, 3.32, 33.72], [2.96, 3.32, 31.07], [0.42, 3.32, 31.07], [0.44, 3.31, 28.55], [2.98, 3.31, 28.34], [3.03, 3.25, 25.77], [0.43, 3.35, 26.22], [0.42, 11.22, 36.09], [-2.11, 11.23, 36.02], [-2.11, 11.22, 33.57], [0.42, 11.22, 33.72], [0.42, 11.22, 31.07], [-2.11, 11.22, 31.07], [2.95, 11.24, 28.5], [0.41, 11.24, 28.32], [0.38, 11.43, 25.67], [-2.13, 11.39, 26.18], [2.96, 8.58, 36.09], [0.42, 8.59, 36.02], [0.42, 8.59, 33.57], [2.96, 8.59, 33.72], [2.96, 8.59, 31.07], [0.42, 8.59, 31.07], [0.4, 8.59, 28.47], [2.93, 8.59, 28.22], [2.94, 8.62, 25.78], [0.42, 8.63, 26.06]], "largest_force_eV_per_A": 0.136}, "notes_on_the_results": {"warnings": ["The Fermi level has reached r²SCAN's own conduction band, whose carriers hold it back, so the barriers are less sure. The edges are read just behind the relaxed atoms.", "The joined cell has rearranged, moving an atom of Zn in ZnTiO₃ by 1.5 Å, and another search could end elsewhere.", "Relaxation hadn't settled in the joined cell (0.14 eV/Å)."]}, "run_times": ["structure search with the learned potential PET-MAD and D3 (170 atoms): 355 s on 16 vCPUs (AMD EPYC).", "r²SCAN+rVV10 potentials and edges of a bulk crystal in our DFT code (10 atoms): 10 s on 16 vCPUs (AMD EPYC).", "HSE06 band edges of a bulk crystal in our DFT code (10 atoms): 10 s on 16 vCPUs (AMD EPYC).", "r²SCAN+rVV10 relaxation of a slab in our DFT code, 4 runs (50 to 170 atoms): 452 to 5,923 s each on 16 vCPUs (AMD EPYC).", "r²SCAN+rVV10 single point of a slab in our DFT code (170 atoms): 2,488 s on 60 vCPUs (Intel Xeon).", "r²SCAN+rVV10 relaxation of a slab in our DFT code (120 atoms): 131 s on 16 vCPUs (AMD EPYC).", "r²SCAN+rVV10 single point of a slab in our DFT code (120 atoms): 211 s on 16 vCPUs (AMD EPYC).", "r²SCAN+rVV10 single point of a slab in our DFT code (50 atoms): 221 s on 16 vCPUs (AMD EPYC)."]}